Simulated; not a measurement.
{"formula": "Rb2LaAtO6", "space_group": "R-3m", "property": "orbital make-up of the electronic states", "method": {"name": "r²SCAN, with Löwdin's projections of the states", "program": "our DFT code", "known_error": "In our tests on 61 crystals, our DFT code and VASP agreed within 0.05 eV on a centre and 1 point on a share nine times in ten, but another choice of orbitals often changes a share by 10 to 60% of itself, and typically moves a centre by 0.1 eV, or by 0.3 for an early metal's d and 0.7 for a metal's p."}, "notes": ["Our DFT code projects the states on free atoms' orbitals, made orthogonal by Löwdin's method, and our own script averages over energy, so counts and shares are approximate.", "A shell's centre is the mean energy of the middle 80% of its filled states, over all its element's atoms, and its marks are the means around their 10% and 90% points. Its count includes its share of the bonds, so a formally empty shell has one too.", "What a shell has below the lowest energy that is counted, as in the 2s bands of N, O and F, is left out, so its count can be short.", "Energies are from the valence-band top, and states are counted down to −12 eV, or −17 for Rb 4p. A shell may have gaps between its marks, so its centre is a mean and needn't be a level. Weight in a distant band can pull a mark far out, and the centre too.", "The shares of the highest filled and the lowest empty state are means over any states that are degenerate with them. Those within 0.3 eV can differ, since a flatter band nearby can outweigh that state.", "The rest of the states lies in shells that aren't named, such as most elements' outer s, or in no orbital, as between the atoms. Most metals' empty p shells aren't projected on, so their neighbours' counts and shares take in part of that weight.", "The d shell of La is wide enough to take in part of the neighbours' states, so its weight in the filled states can be too high.", "The f shell of La is empty in the free atom, so its count is mixed in from other states, and its weight in the filled states depends much on the projection.", "r²SCAN puts the empty f levels of La too low, so their share of the lowest empty states can be too high.", "These states are calculated without spin–orbit coupling, which would split At 6p and Rb 4p.", "The remaining notes are on the crystal's structure and ground state.", "Nearly all the compounds of At from which the hull is built are copies of like elements' compounds, so a missing competing phase is likelier than usual.", "Spin–orbit coupling, left out unless a result names it, is strong in At. In our r²SCAN tests it raised four astatides' formation energies by 0.2 eV per At atom, lowered KAtF₄'s by as much, and narrowed the astatides' gaps by up to 0.9 eV.", "The gap in r²SCAN is typically 20 to 30% too narrow, by our tests."], "structure": {"cell": {"a": 6.454, "c": 31.569}, "sites": [["Rb", "6c", 0, 0, 0.1344], ["Rb", "6c", 0, 0, 0.2636], ["La", "6c", 0, 0, 0.3988], ["At", "3a", 0, 0, 0], ["At", "3b", 0, 0, 0.5], ["O", "18h", 0.1419, 0.8581, 0.4612], ["O", "18h", 0.1456, 0.8544, 0.0365]], "relaxed_in": "r²SCAN", "starting_structure": "a guess, made by putting other elements into another crystal's structure, with its cell estimated from like compounds, by learned potentials and a fit to DFT's volumes"}, "values": {"filled_shells": {"Rb 4p": {"electrons_per_atom": 6.0, "centre_eV": -9.26, "lower_mark_eV": -9.7, "upper_mark_eV": -8.8}, "La 5d": {"electrons_per_atom": 1.2, "centre_eV": -2.63, "lower_mark_eV": -6.3, "upper_mark_eV": -1.3}, "La 4f": {"electrons_per_atom": 0.2, "centre_eV": -1.62, "lower_mark_eV": -4.5, "upper_mark_eV": -0.5}, "At 6p": {"electrons_per_atom": 1.5, "centre_eV": -5.12, "lower_mark_eV": -5.5, "upper_mark_eV": -4.7}, "O 2p": {"electrons_per_atom": 4.9, "centre_eV": -1.73, "lower_mark_eV": -4.4, "upper_mark_eV": -0.6}}, "shares_within_0.3_eV_of_the_valence_band_top_percent": {"O 2p": 99, "the rest": 1}, "shares_within_0.3_eV_of_the_conduction_band_bottom_percent": {"O 2p": 63, "La 5d": 8, "La 4f": 3, "the rest": 27}, "shares_of_the_highest_filled_state_percent": {"O 2p": 99, "the rest": 1}, "shares_of_the_lowest_empty_state_percent": {"O 2p": 59, "La 5d": 7, "La 4f": 2, "the rest": 32}}, "ground_state": {"method": "r²SCAN", "program": "our DFT code", "energy_above_hull_meV_per_atom": 53, "magnetic_order": "none"}, "notes_on_the_results": {"notes": ["The highest energy at which Rb 4p holds most of the states is −8.76 eV, and the next band begins 3.20 eV above that."]}, "run_times": {"this_property": ["Our DFT code, r²SCAN single point with density of states (20 atoms, 5×5×5 k-mesh, 10×10×10 k-mesh for the density of states): 80 s on 16 vCPUs (Intel Xeon)."]}}